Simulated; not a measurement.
{"material": "Fm-3m NiSi₂(110) on C2/c Y₂SiO₅(20-1)", "family": "metals on semiconductors and insulators", "design": {"substrate": "Y2SiO5", "film": "NiSi2", "fit": 1}, "method": "One abrupt interface between two stoichiometric slabs in vacuum, at 0 K, with the film strained to the substrate. Indices are on the axes of each space group's standard setting. Each crystal was relaxed beforehand in r²SCAN+rVV10 in VASP. The learned potential PET-MAD ranked its faces and endings, and with D3 chose the arrangement, and but for magnetic metals and some other magnets set the film's thinning and inner displacements and each slab's far face, which DFT holds as they are. r²SCAN+rVV10 in our DFT code (PAW, 480 eV, dipole correction) relaxed up to 6 Å on each side of the interface, and the same atoms of each slab alone, for up to three pairs of endings. The values are those of the pair with the highest work of separation less the cost of its two cuts, which is the potential's less what the bare slabs gain in DFT. Band edges are those of the unstrained bulk crystals in HSE06, plus any spin–orbit shift from r²SCAN in VASP, lined up by the atoms' potentials in each slab's middle, and followed to the interface along any field there.", "check_against_measurements": {"summary": "The barriers were compared with published measurements on 249 pairs, whatever face was measured and with a pair's two barriers related by its measured gap, and were 0.45 eV off for electrons and 0.53 for holes (root mean square), with the largest misses on wide gaps. Their differences between two substrates under one metal beat predicting none, though for electrons only narrowly without the gaps of over 5 eV, but those between two metals on one substrate didn't: they were 0.44 eV off against 0.38, though 70% of those measured at 0.2 eV or more had the right sign. The works were compared with those of 62 pairs, mostly from liquid drops on ceramics or glass and then raised by 28% (the median by which the solid metals' calculated surface energies exceed their liquids' measured surface tensions), and were 0.76 J/m² too high on average, most of all on nitrides, SiC and diamond, and their differences were worse than predicting none (1.04 against 0.54 J/m²). The dipole is unchecked. Where two metals' barriers were calculated to differ by 0.65 eV or more, the measured difference was typically a third of that, so a ranking of metals is the calculation's, and may not hold in real contacts. The 25 electron barriers that were calculated at 0.6 eV or less, with 1.5 eV or more for holes, were 0.5 eV too low on average. About a fifth of the library was added after this comparison: most of its magnets, ordered alloys and semimetals, every crystal of over 24 atoms, and those with Pr, Nd or a noble gas. Eleven electron barriers with those metals, seven of them Cr's, were then 0.77 eV off, or 0.43 without Cr on BN, which was 2.2 eV too low. Three more were stopped unfinished.", "properties": {"electron barrier": {"bar": "missed, with an error in a change of substrate of 0.63 eV, against a bar of 0.40 and 1.31 for predicting no change", "least_change_taken_as_resolved": "0.65 eV"}, "hole barrier": {"bar": "missed, with an error in a change of substrate of 0.80 eV, against a bar of 0.40 and 1.71 for predicting no change", "least_change_taken_as_resolved": "0.8 eV"}}, "failed": {"a barrier's change between two metals on one substrate": "an error of 0.44 eV, against a bar of 0.40 and 0.38 for predicting no change", "work of separation": "an error in a change of 1.04 J/m², against a bar of 0.45 and 0.54 for predicting no change"}}, "known_limit": "Against measurements of liquid metals on crystals with a gap, this method's works of separation did worse than predicting no change. They are those of ideal, clean faces, and can be many times the measured ones, above all on diamond, SiC and nitrides. Our DFT code often warns that a k-mesh, which is shifted off Γ, lacks the crystal's symmetry. For 107 bulk crystals with that warning, the HSE06 gaps were within 0.1 eV of VASP's. Its effect on the slabs is untested.", "warnings": ["Only those faces of Y₂SiO₅ that have small cells were tried, so it may have one of lower energy.", "Nothing tests how far the two crystals would react in time, or whether this interface could be grown. Other faces, endings or oxygen contents can give very different values."], "substrate": {"formula": "Y2SiO5", "space_group": "C2/c", "lattice_lengths_A": [14.412, 6.704, 10.377], "face": "(20-1)", "cells_in_the_ending": 1, "outer_planes_before_relaxing": "O, YO at 1.0 Å, YSiO₂ at 1.5 Å, O at 1.6 Å", "on_the_relaxed_bare_face": "each element's outermost atom lies at a depth of 0.0 Å for O, 0.9 Å for Y and 1.1 Å for Si", "hse06_gap_eV": 6.56, "r2scan_rvv10_gap_without_spin_orbit_coupling_eV": 5.42, "spin_orbit_coupling_included": true, "bare_ionisation_energy_eV": 7.45, "bare_electron_affinity_eV": 0.89}, "film": {"formula": "NiSi2", "space_group": "Fm-3m", "lattice_lengths_A": [5.375, 5.375, 5.375], "face": "(110)", "cells_in_the_ending": 1, "outer_planes_before_relaxing": "NiSi₂, NiSi₂ at 1.9 Å", "on_the_relaxed_bare_face": "each element's outermost atom lies at a depth of 0.0 Å for Si and 0.1 Å for Ni", "note": "The lattice lengths are the unstrained crystal's, and the bare levels the strained film's.", "bare_work_function_eV": 4.69}, "fit": "6 cells of NiSi₂(110) on 2 of Y₂SiO₅(20-1), with [1-1-2] along [010], in 119.8 Å² and 318 atoms; the film is strained by +1.8% and −4.0% in the plane and +1.0% along its normal", "values": {"electron_barrier_eV": 2.29, "hole_barrier_eV": 4.27, "work_of_separation_J_per_m2": 0.93, "shortest_distance_across_A": 1.67, "interface_dipole_eV": 1.52}, "standard_errors": {}, "definitions": {"electron_barrier_eV": "The substrate's conduction edge less the Fermi level.", "hole_barrier_eV": "The Fermi level less the substrate's valence edge.", "work_of_separation_J_per_m2": "The energy to part the interface into two relaxed slabs, with the film still strained.", "shortest_distance_across_A": "The shortest distance between an atom of the substrate and one of the film.", "interface_dipole_eV": "How far joining raises the film's levels against the substrate's, from where a common vacuum level puts them."}, "search": ["the learned potential PET-MAD, with D3's dispersion, relaxed 32 placings, and has a work of separation of 1.03 J/m² for this one", "Y₂SiO₅ ends, before relaxing and in one cell of its face, in O, YO at 1.0 Å, YSiO₂ at 1.5 Å, O at 1.6 Å", "NiSi₂ ends, before relaxing and in one cell of its face, in NiSi₂, NiSi₂ at 1.9 Å"], "other_endings": [], "bonding": "shortest distance across 1.67 Å (Si–O, the film's atom first); contacts within 1.17 times their covalent radii and 0.7 Å of both atoms' shortest: Si–O 2.5 per nm² at 1.67–1.75 Å, Ni–O 0.8 per nm² at 2.11 Å, Ni–Y 1.7 per nm² at 2.82–2.97 Å, Si–Y 5.0 per nm² at 2.96–3.45 Å", "structure": {"cell_A": [[6.704, 0.0, 0.0], [0.0, 17.875, 0.0], [0.0, 0.0, 48.0]], "symbols": "O O Y O Si Y O O O O Y Si O Y O O O O Y O Si Y O O O O Y Si O Y O O O O Y O Si Y O O O O Y Si O Y O O O O Y O Si Y O O O O Y Si O Y O O O O Y O Si Y O O O O Y Si O Y O O O O Y O Si Y O O O O Y Si O Y O O O O Y O Si Y O O O O Y Si O Y O O O O Y O Si Y O O O O Y Si O Y O O O O Y O Si Y O O O O Y Si O Y O O O O Y O Si Y O O O O Y Si O Y O O O O Y O Si Y O O O O Y Si O Y O O O O Y O Si Y O O O O Y Si O Y O O Ni Si Si Ni Si Si Ni Si Si Ni Si Si Ni Si Si Ni Si Si Ni Si Si Ni Si Si Ni Si Si Ni Si Si Ni Si Si Ni Si Si Ni Si Si Ni Si Si Ni Si Si Ni Si Si Ni Si Si Ni Si Si Ni Si Si Ni Si Si Ni Si Si Ni Si Si Ni Si Si Ni Si Si Ni Si Si Ni Si Si Ni Si Si Ni Si Si Ni Si Si Ni Si Si Ni Si Si Ni Si Si Ni Si Si Ni Si Si Ni Si Si Ni Si Si Ni Si Si Ni Si Si Ni Si Si Ni Si Si Ni Si Si Ni Si Si", "substrate_atoms": 192, "positions_from_the_learned_potential_A": [[3.13, 0.92, 6.97], [0.35, 5.81, 7.52], [4.96, 5.24, 7.91], [4.93, 7.51, 7.93], [2.76, 1.95, 8.12], [0.36, 7.99, 8.1], [2.53, 8.72, 8.35], [3.58, 3.39, 8.0], [3.18, 6.13, 8.94], [3.43, 1.19, 9.45], [5.62, 1.94, 8.99], [3.66, 7.71, 8.92], [1.22, 2.35, 8.59], [1.45, 4.76, 9.08], [5.94, 4.15, 9.46], [0.81, 6.86, 10.07], [4.19, 8.21, 10.36], [6.09, 1.83, 11.02], [1.71, 1.26, 11.17], [1.45, 3.86, 11.35], [0.59, 7.22, 11.63], [5.89, 4.04, 11.69], [3.84, 4.97, 11.79], [6.63, 8.68, 11.9], [3.36, 2.42, 12.25], [6.27, 6.15, 12.28], [4.2, 7.12, 12.37], [2.74, 3.92, 12.38], [1.94, 7.29, 12.58], [5.06, 0.92, 12.77], [0.65, 0.38, 12.98], [5.72, 2.97, 13.64], [2.37, 4.36, 13.89], [4.0, 6.96, 14.56], [1.71, 6.41, 14.76], [5.29, 0.04, 14.96], [6.09, 3.41, 15.15], [0.85, 0.22, 15.17], [2.91, 1.18, 15.26], [0.01, 4.91, 15.29], [6.7, 7.56, 15.79], [0.44, 2.36, 15.82], [2.5, 3.32, 15.91], [3.96, 0.13, 15.92], [4.77, 3.5, 16.12], [4.99, 6.06, 16.31], [2.7, 5.52, 16.52], [4.33, 8.11, 17.18], [4.33, 0.57, 17.43], [2.7, 3.16, 18.1], [4.99, 2.62, 18.3], [4.77, 5.18, 18.5], [3.96, 8.55, 18.69], [2.5, 5.36, 18.71], [0.44, 6.33, 18.79], [6.7, 1.12, 18.82], [0.01, 3.77, 19.33], [2.91, 7.5, 19.36], [0.85, 8.47, 19.45], [6.09, 5.27, 19.46], [5.29, 8.64, 19.66], [1.71, 2.27, 19.85], [4.0, 1.73, 20.06], [2.37, 4.32, 20.72], [5.72, 5.71, 20.97], [0.65, 8.31, 21.64], [5.06, 7.76, 21.84], [1.94, 1.39, 22.04], [2.73, 4.76, 22.22], [4.2, 1.57, 22.23], [6.27, 2.53, 22.44], [3.38, 6.24, 22.38], [3.38, 8.88, 22.9], [3.74, 3.71, 22.98], [5.83, 4.68, 23.0], [0.64, 1.47, 23.05], [1.39, 4.87, 23.16], [1.65, 7.43, 23.34], [6.02, 6.87, 23.66], [4.33, 0.52, 24.21], [1.06, 1.9, 24.56], [6.14, 4.54, 25.24], [1.76, 3.97, 25.28], [1.5, 6.49, 25.51], [4.06, 0.96, 25.74], [5.87, 6.74, 25.79], [3.83, 7.7, 26.14], [3.33, 2.42, 25.94], [3.51, 5.15, 26.38], [6.34, 8.83, 26.36], [0.99, 0.9, 26.65], [2.75, 6.59, 26.55], [5.48, 1.25, 26.47], [5.1, 3.49, 26.84], [0.8, 3.2, 27.17], [2.05, 6.81, 28.02], [6.48, 9.86, 6.97], [3.7, 14.74, 7.52], [1.61, 14.17, 7.91], [1.58, 16.45, 7.93], [6.11, 10.89, 8.12], [3.71, 16.93, 8.1], [5.88, 17.66, 8.35], [0.23, 12.32, 8.0], [6.53, 15.07, 8.94], [0.08, 10.12, 9.45], [2.27, 10.87, 8.99], [0.31, 16.64, 8.92], [4.58, 11.28, 8.59], [4.8, 13.7, 9.08], [2.59, 13.08, 9.46], [4.16, 15.8, 10.07], [0.84, 17.15, 10.36], [2.74, 10.77, 11.02], [5.07, 10.2, 11.17], [4.8, 12.8, 11.35], [3.94, 16.16, 11.63], [2.54, 12.97, 11.69], [0.49, 13.9, 11.79], [3.28, 17.62, 11.9], [0.01, 11.36, 12.25], [2.91, 15.09, 12.28], [0.85, 16.05, 12.37], [6.09, 12.86, 12.38], [5.29, 16.23, 12.58], [1.71, 9.86, 12.77], [4.0, 9.31, 12.98], [2.37, 11.91, 13.64], [5.72, 13.3, 13.89], [0.65, 15.89, 14.56], [5.06, 15.35, 14.76], [1.94, 8.98, 14.96], [2.74, 12.34, 15.15], [4.2, 9.15, 15.17], [6.27, 10.12, 15.26], [3.36, 13.85, 15.29], [3.34, 16.5, 15.79], [3.79, 11.29, 15.82], [5.86, 12.26, 15.91], [0.61, 9.07, 15.92], [1.41, 12.44, 16.12], [1.64, 15.0, 16.31], [6.06, 14.46, 16.52], [0.98, 17.05, 17.18], [0.98, 9.51, 17.43], [6.06, 12.1, 18.1], [1.64, 11.56, 18.3], [1.41, 14.12, 18.5], [0.61, 17.49, 18.69], [5.86, 14.3, 18.71], [3.79, 15.26, 18.79], [3.34, 10.05, 18.82], [3.36, 12.71, 19.33], [6.27, 16.44, 19.36], [4.2, 17.4, 19.45], [2.74, 14.21, 19.46], [1.94, 17.58, 19.66], [5.06, 11.21, 19.85], [0.65, 10.66, 20.06], [5.72, 13.26, 20.72], [2.37, 14.65, 20.97], [4.0, 17.24, 21.64], [1.71, 16.7, 21.84], [5.29, 10.33, 22.04], [6.11, 13.71, 22.22], [0.84, 10.53, 22.24], [2.92, 11.45, 22.42], [0.02, 15.21, 22.35], [0.02, 17.84, 22.91], [0.44, 12.67, 22.92], [2.54, 13.6, 22.98], [3.99, 10.39, 23.04], [4.78, 13.82, 23.18], [5.01, 16.35, 23.36], [2.7, 15.83, 23.65], [0.97, 9.42, 24.19], [4.44, 10.79, 24.53], [2.82, 13.5, 25.17], [5.13, 12.87, 25.35], [4.9, 15.41, 25.6], [0.69, 9.87, 25.72], [2.55, 15.64, 25.78], [0.52, 16.69, 26.02], [0.06, 11.37, 25.86], [0.37, 14.14, 26.33], [3.03, 17.75, 26.38], [4.31, 9.89, 26.62], [6.24, 15.52, 26.53], [2.1, 10.07, 26.49], [1.91, 12.35, 26.79], [4.07, 12.0, 26.99], [5.83, 15.78, 28.07], [5.6, 12.8, 40.92], [1.2, 12.13, 41.03], [3.3, 13.47, 41.03], [2.25, 12.81, 38.96], [2.24, 15.08, 39.12], [0.03, 13.51, 39.12], [5.6, 12.81, 37.16], [1.11, 12.1, 37.15], [3.38, 13.52, 37.15], [2.25, 12.81, 35.26], [2.24, 15.08, 35.26], [0.01, 13.51, 35.26], [5.6, 12.82, 33.36], [1.1, 12.1, 33.38], [3.38, 13.52, 33.37], [2.24, 12.81, 31.54], [2.2, 15.08, 31.44], [0.03, 13.52, 31.44], [5.56, 12.81, 29.66], [1.09, 12.09, 29.62], [3.29, 13.55, 29.52], [1.13, 9.82, 40.92], [3.43, 9.15, 41.03], [5.53, 10.49, 41.03], [4.48, 9.83, 38.96], [4.47, 12.1, 39.12], [2.26, 10.53, 39.12], [1.13, 9.83, 37.16], [3.34, 9.12, 37.15], [5.62, 10.54, 37.15], [4.48, 9.83, 35.26], [4.47, 12.1, 35.26], [2.25, 10.53, 35.26], [1.12, 9.83, 33.37], [3.34, 9.11, 33.38], [5.61, 10.54, 33.37], [4.47, 9.81, 31.56], [4.44, 12.09, 31.43], [2.25, 10.52, 31.42], [1.14, 9.78, 29.62], [3.42, 9.13, 29.59], [5.58, 10.49, 29.57], [5.6, 3.86, 40.92], [1.2, 3.19, 41.03], [3.3, 4.53, 41.03], [2.25, 3.87, 38.96], [2.24, 6.14, 39.12], [0.03, 4.57, 39.12], [5.6, 3.87, 37.16], [1.11, 3.16, 37.15], [3.38, 4.58, 37.15], [2.25, 3.87, 35.26], [2.24, 6.14, 35.26], [0.01, 4.58, 35.26], [5.61, 3.87, 33.39], [1.1, 3.15, 33.37], [3.41, 4.59, 33.4], [2.27, 3.88, 31.63], [2.25, 6.12, 31.36], [0.05, 4.55, 31.38], [5.55, 3.88, 29.61], [1.05, 3.21, 28.86], [3.21, 4.42, 29.57], [3.37, 6.84, 40.92], [5.67, 6.17, 41.03], [1.07, 7.51, 41.03], [0.01, 6.85, 38.96], [0.0, 9.12, 39.12], [4.49, 7.55, 39.12], [3.36, 6.85, 37.16], [5.58, 6.14, 37.15], [1.15, 7.56, 37.15], [0.01, 6.85, 35.26], [0.01, 9.12, 35.26], [4.48, 7.55, 35.26], [3.38, 6.85, 33.33], [5.61, 6.13, 33.32], [1.15, 7.54, 33.32], [0.04, 6.84, 31.44], [6.69, 9.12, 31.44], [4.52, 7.53, 31.35], [3.46, 6.8, 29.56], [5.71, 6.16, 29.33], [1.09, 7.54, 29.28], [1.13, 0.88, 40.92], [3.43, 0.22, 41.03], [5.53, 1.55, 41.03], [4.48, 0.89, 38.96], [4.47, 3.16, 39.12], [2.26, 1.59, 39.12], [1.13, 0.89, 37.16], [3.34, 0.18, 37.15], [5.62, 1.6, 37.15], [4.48, 0.89, 35.26], [4.47, 3.17, 35.26], [2.25, 1.6, 35.26], [1.12, 0.87, 33.38], [3.33, 0.19, 33.37], [5.62, 1.61, 33.38], [4.49, 0.91, 31.57], [4.47, 3.18, 31.45], [2.26, 1.63, 31.43], [1.11, 1.01, 29.6], [3.39, 0.29, 29.52], [5.52, 1.59, 29.54], [3.37, 15.78, 40.92], [5.67, 15.11, 41.03], [1.07, 16.45, 41.03], [0.01, 15.78, 38.96], [0.0, 0.18, 39.12], [4.49, 16.49, 39.12], [3.36, 15.79, 37.16], [5.58, 15.07, 37.15], [1.15, 16.5, 37.15], [0.01, 15.79, 35.26], [0.01, 0.19, 35.26], [4.48, 16.49, 35.26], [3.35, 15.79, 33.36], [5.58, 15.1, 33.32], [1.12, 16.49, 33.33], [6.69, 15.8, 31.4], [0.01, 0.23, 31.42], [4.45, 16.53, 31.4], [3.26, 15.82, 29.64], [5.45, 15.06, 29.52], [1.21, 16.66, 29.58]], "relaxed_positions_A": [[3.13, 0.92, 6.97], [0.35, 5.81, 7.52], [4.96, 5.24, 7.91], [4.93, 7.51, 7.93], [2.76, 1.95, 8.12], [0.36, 7.99, 8.1], [2.53, 8.72, 8.35], [3.58, 3.39, 8.0], [3.18, 6.13, 8.94], [3.43, 1.19, 9.45], [5.62, 1.94, 8.99], [3.66, 7.71, 8.92], [1.22, 2.35, 8.59], [1.45, 4.76, 9.08], [5.94, 4.15, 9.46], [0.81, 6.86, 10.07], [4.19, 8.21, 10.36], [6.09, 1.83, 11.02], [1.71, 1.26, 11.17], [1.45, 3.86, 11.35], [0.59, 7.22, 11.63], [5.89, 4.04, 11.69], [3.84, 4.97, 11.79], [6.63, 8.68, 11.9], [3.36, 2.42, 12.25], [6.27, 6.15, 12.28], [4.2, 7.12, 12.37], [2.74, 3.92, 12.38], [1.94, 7.29, 12.58], [5.06, 0.92, 12.77], [0.65, 0.38, 12.98], [5.72, 2.97, 13.64], [2.37, 4.36, 13.89], [4.0, 6.96, 14.56], [1.71, 6.41, 14.76], [5.29, 0.04, 14.96], [6.09, 3.41, 15.15], [0.85, 0.22, 15.17], [2.91, 1.18, 15.26], [0.01, 4.91, 15.29], [6.7, 7.56, 15.79], [0.44, 2.36, 15.82], [2.5, 3.32, 15.91], [3.96, 0.13, 15.92], [4.77, 3.5, 16.12], [4.99, 6.06, 16.31], [2.7, 5.52, 16.52], [4.33, 8.11, 17.18], [4.33, 0.57, 17.43], [2.7, 3.16, 18.1], [4.99, 2.62, 18.3], [4.77, 5.18, 18.5], [3.96, 8.55, 18.69], [2.5, 5.36, 18.71], [0.44, 6.33, 18.79], [6.7, 1.12, 18.82], [0.01, 3.77, 19.33], [2.91, 7.5, 19.36], [0.85, 8.47, 19.45], [6.09, 5.27, 19.46], [5.29, 8.64, 19.66], [1.71, 2.27, 19.85], [4.0, 1.73, 20.06], [2.37, 4.32, 20.72], [5.72, 5.71, 20.97], [0.65, 8.31, 21.64], [5.06, 7.76, 21.84], [1.94, 1.39, 22.04], [2.73, 4.76, 22.23], [4.2, 1.57, 22.25], [6.27, 2.54, 22.4], [3.37, 6.25, 22.37], [3.37, 8.89, 22.88], [3.75, 3.71, 22.95], [5.83, 4.68, 23.02], [0.63, 1.48, 23.05], [1.39, 4.86, 23.16], [1.64, 7.43, 23.37], [6.02, 6.87, 23.64], [4.32, 0.52, 24.2], [1.03, 1.92, 24.55], [6.12, 4.55, 25.24], [1.73, 3.98, 25.3], [1.46, 6.49, 25.51], [4.04, 0.97, 25.73], [5.84, 6.75, 25.79], [3.8, 7.72, 26.08], [3.32, 2.44, 25.91], [3.5, 5.17, 26.36], [6.31, 8.84, 26.32], [0.97, 0.91, 26.65], [2.73, 6.6, 26.54], [5.46, 1.26, 26.47], [5.08, 3.49, 26.87], [0.76, 3.19, 27.16], [2.07, 6.81, 28.01], [6.48, 9.86, 6.97], [3.7, 14.74, 7.52], [1.61, 14.17, 7.91], [1.58, 16.45, 7.93], [6.11, 10.89, 8.12], [3.71, 16.93, 8.1], [5.88, 17.66, 8.35], [0.23, 12.32, 8.0], [6.53, 15.07, 8.94], [0.08, 10.12, 9.45], [2.27, 10.87, 8.99], [0.31, 16.64, 8.92], [4.58, 11.28, 8.59], [4.8, 13.7, 9.08], [2.59, 13.08, 9.46], [4.16, 15.8, 10.07], [0.84, 17.15, 10.36], [2.74, 10.77, 11.02], [5.07, 10.2, 11.17], [4.8, 12.8, 11.35], [3.94, 16.16, 11.63], [2.54, 12.97, 11.69], [0.49, 13.9, 11.79], [3.28, 17.62, 11.9], [0.01, 11.36, 12.25], [2.91, 15.09, 12.28], [0.85, 16.05, 12.37], [6.09, 12.86, 12.38], [5.29, 16.23, 12.58], [1.71, 9.86, 12.77], [4.0, 9.31, 12.98], [2.37, 11.91, 13.64], [5.72, 13.3, 13.89], [0.65, 15.89, 14.56], [5.06, 15.35, 14.76], [1.94, 8.98, 14.96], [2.74, 12.34, 15.15], [4.2, 9.15, 15.17], [6.27, 10.12, 15.26], [3.36, 13.85, 15.29], [3.34, 16.5, 15.79], [3.79, 11.29, 15.82], [5.86, 12.26, 15.91], [0.61, 9.07, 15.92], [1.41, 12.44, 16.12], [1.64, 15.0, 16.31], [6.06, 14.46, 16.52], [0.98, 17.05, 17.18], [0.98, 9.51, 17.43], [6.06, 12.1, 18.1], [1.64, 11.56, 18.3], [1.41, 14.12, 18.5], [0.61, 17.49, 18.69], [5.86, 14.3, 18.71], [3.79, 15.26, 18.79], [3.34, 10.05, 18.82], [3.36, 12.71, 19.33], [6.27, 16.44, 19.36], [4.2, 17.4, 19.45], [2.74, 14.21, 19.46], [1.94, 17.58, 19.66], [5.06, 11.21, 19.85], [0.65, 10.66, 20.06], [5.72, 13.26, 20.72], [2.37, 14.65, 20.97], [4.0, 17.24, 21.64], [1.71, 16.7, 21.84], [5.29, 10.33, 22.04], [6.11, 13.71, 22.22], [0.84, 10.52, 22.25], [2.92, 11.45, 22.38], [0.01, 15.22, 22.34], [0.02, 17.85, 22.9], [0.45, 12.67, 22.9], [2.54, 13.61, 23.0], [3.98, 10.4, 23.04], [4.78, 13.81, 23.18], [5.0, 16.36, 23.39], [2.7, 15.83, 23.64], [0.97, 9.43, 24.18], [4.4, 10.82, 24.53], [2.81, 13.51, 25.17], [5.11, 12.88, 25.36], [4.88, 15.41, 25.59], [0.68, 9.89, 25.71], [2.52, 15.64, 25.78], [0.49, 16.69, 26.02], [0.05, 11.39, 25.82], [0.35, 14.13, 26.31], [3.0, 17.76, 26.35], [4.29, 9.9, 26.65], [6.21, 15.51, 26.54], [2.08, 10.09, 26.5], [1.89, 12.36, 26.8], [4.06, 12.01, 27.0], [5.79, 15.72, 28.08], [5.61, 12.81, 40.97], [1.2, 12.14, 41.07], [3.3, 13.48, 41.07], [2.25, 12.81, 39.01], [2.24, 15.08, 39.16], [0.03, 13.52, 39.16], [5.6, 12.82, 37.2], [1.11, 12.1, 37.2], [3.39, 13.53, 37.2], [2.25, 12.82, 35.3], [2.24, 15.09, 35.31], [0.02, 13.52, 35.3], [5.6, 12.83, 33.39], [1.12, 12.11, 33.41], [3.38, 13.53, 33.4], [2.24, 12.82, 31.56], [2.2, 15.09, 31.48], [0.03, 13.53, 31.44], [5.58, 12.78, 29.68], [1.12, 12.09, 29.65], [3.33, 13.54, 29.54], [1.14, 9.83, 40.97], [3.44, 9.16, 41.07], [5.54, 10.5, 41.07], [4.49, 9.83, 39.01], [4.47, 12.11, 39.16], [2.26, 10.54, 39.16], [1.13, 9.84, 37.2], [3.35, 9.12, 37.2], [5.62, 10.55, 37.2], [4.48, 9.84, 35.3], [4.48, 12.11, 35.31], [2.25, 10.54, 35.3], [1.12, 9.84, 33.41], [3.34, 9.12, 33.42], [5.6, 10.54, 33.4], [4.46, 9.81, 31.59], [4.44, 12.08, 31.46], [2.25, 10.53, 31.46], [1.15, 9.76, 29.64], [3.43, 9.12, 29.61], [5.57, 10.46, 29.6], [5.61, 3.87, 40.97], [1.2, 3.2, 41.07], [3.3, 4.54, 41.07], [2.25, 3.88, 39.01], [2.24, 6.15, 39.16], [0.03, 4.58, 39.16], [5.6, 3.88, 37.2], [1.11, 3.17, 37.2], [3.39, 4.59, 37.2], [2.25, 3.88, 35.3], [2.24, 6.15, 35.31], [0.02, 4.58, 35.3], [5.59, 3.88, 33.44], [1.1, 3.15, 33.42], [3.39, 4.59, 33.43], [2.24, 3.87, 31.66], [2.26, 6.12, 31.37], [0.02, 4.55, 31.44], [5.53, 3.9, 29.63], [0.99, 3.22, 28.86], [3.16, 4.41, 29.6], [3.37, 6.85, 40.97], [5.67, 6.18, 41.07], [1.07, 7.52, 41.07], [0.02, 6.86, 39.01], [0.01, 9.13, 39.16], [4.5, 7.56, 39.16], [3.37, 6.86, 37.2], [5.58, 6.15, 37.2], [1.15, 7.57, 37.2], [0.02, 6.86, 35.3], [0.01, 9.13, 35.31], [4.49, 7.56, 35.3], [3.39, 6.86, 33.37], [5.62, 6.14, 33.34], [1.15, 7.55, 33.34], [0.05, 6.84, 31.45], [6.7, 9.11, 31.47], [4.54, 7.52, 31.38], [3.48, 6.8, 29.59], [5.72, 6.18, 29.35], [1.07, 7.52, 29.26], [1.14, 0.89, 40.97], [3.44, 0.22, 41.07], [5.54, 1.56, 41.07], [4.49, 0.9, 39.01], [4.47, 3.17, 39.16], [2.26, 1.6, 39.16], [1.13, 0.9, 37.2], [3.35, 0.19, 37.2], [5.62, 1.61, 37.2], [4.48, 0.9, 35.3], [4.48, 3.17, 35.31], [2.25, 1.6, 35.3], [1.14, 0.88, 33.43], [3.36, 0.2, 33.4], [5.62, 1.61, 33.41], [4.5, 0.92, 31.58], [4.45, 3.2, 31.48], [2.27, 1.62, 31.47], [1.13, 1.03, 29.61], [3.41, 0.29, 29.53], [5.56, 1.61, 29.57], [3.37, 15.79, 40.97], [5.67, 15.12, 41.07], [1.07, 16.45, 41.07], [0.02, 15.79, 39.01], [0.01, 0.19, 39.16], [4.5, 16.5, 39.16], [3.37, 15.8, 37.2], [5.58, 15.08, 37.2], [1.15, 16.51, 37.2], [0.02, 15.8, 35.3], [0.01, 0.19, 35.31], [4.49, 16.5, 35.3], [3.35, 15.8, 33.4], [5.59, 15.11, 33.35], [1.11, 16.49, 33.36], [6.67, 15.82, 31.42], [0.03, 0.25, 31.45], [4.45, 16.54, 31.42], [3.26, 15.82, 29.68], [5.44, 15.05, 29.56], [1.22, 16.67, 29.61]], "largest_force_eV_per_A": 0.068}, "run_times": ["structure search with the learned potential PET-MAD and D3 (318 atoms): 1,123 s on 16 vCPUs (AMD EPYC).", "r²SCAN+rVV10 potentials and edges of a bulk crystal in our DFT code (32 atoms): 22 s on 16 vCPUs (Intel Xeon).", "HSE06 band edges of a bulk crystal in our DFT code (32 atoms): 7 s on 60 vCPUs (AMD EPYC).", "r²SCAN+rVV10 relaxation of a slab in our DFT code (318 atoms): 1,013 s on 60 vCPUs (Intel Xeon).", "r²SCAN+rVV10 single point of a slab in our DFT code (318 atoms): 506 s on 60 vCPUs (Intel Xeon).", "r²SCAN+rVV10 relaxation of a slab in our DFT code, 2 runs (126 to 192 atoms): 212 to 278 s each on 16 vCPUs (AMD EPYC).", "r²SCAN+rVV10 single point of a slab in our DFT code, 2 runs (126 to 192 atoms): 268 to 274 s each on 16 vCPUs (AMD EPYC)."]}